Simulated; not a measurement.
{"formula": "AgSe2Br", "space_group": "P2_1/c", "property": "Bader charges", "method": {"name": "r²SCAN+rVV10, with Bader's analysis of the density", "program": "our DFT code", "known_error": "In our tests on over 100 crystals, our DFT code's and VASP's mean charges of an element differed by 0.01 e in the median, and by about 0.3 e at most, in perchlorates, where our DFT code's match a calculation with all the electrons."}, "notes": ["Sites are numbered by element in the order of the structure's list, and are given only where an element's atoms differ by 0.05 e or more.", "A Bader charge is not an oxidation state: in a salt it's usually smaller, and in an alloy it also counts how the atoms share the space.", "Our own script averages the atoms' charges, and gives any maximum of the density on a bond between two like atoms of a non-metal or metalloid to those atoms.", "The remaining notes are on the crystal's structure and ground state.", "r²SCAN+rVV10 puts Cu's and Ag's filled d levels too high, so such a compound's gap is typically 0.6 to 1.1 eV too narrow, and can close."], "structure": {"cell": {"a": 8.491, "b": 4.347, "c": 12.943, "beta": 117.87}, "sites": [["Ag", "4e", 0.1937, 0.0408, 0.2635], ["Se", "4e", 0.3058, 0.0184, 0.6584], ["Se", "4e", 0.4646, 0.6473, 0.3511], ["Br", "4e", 0.1132, 0.1613, 0.9107]], "relaxed_in": "r²SCAN+rVV10", "starting_structure": "a guess, made by putting other elements into another crystal's structure, and relaxing or resizing it with learned potentials"}, "values": {"mean_charges_e": {"Ag": 0.43, "Se": 0.04, "Br": -0.51}, "charges_of_unlike_sites_e": {"Se1": 0.08, "Se2": 0.0}, "mean_basin_volumes_Å3": {"Ag": 21.0, "Se": 25.5, "Br": 33.5}}, "ground_state": {"method": "r²SCAN+rVV10", "program": "our DFT code", "energy_above_hull_meV_per_atom": 20, "magnetic_order": "none"}, "run_times": {"this_property": ["Our DFT code, r²SCAN+rVV10 single point with Bader charges (16 atoms, 100 k-points): 32 s on 16 vCPUs (Intel Xeon)."]}}